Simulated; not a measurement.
{"what": "One Xe atom of 25 eV hits amorphous SiO₂ with 4.1 Si–CH₃ per nm², along the normal, as an ion from a plasma would", "aimed_at": "point 1 of an evenly scattered sequence", "series": "Other records change one of the energy, the projectile, the angle, the aim and the surface.", "method": "Born–Oppenheimer dynamics on r²SCAN forces from plane-wave PAW DFT in VASP, at a cutoff of 400 eV, with the PAW files O_GW_new, Si_GW, H_GW, C_GW_new and Xe_GW, the Γ point, Gaussian smearing of 0.08 eV and no dipole correction. Our script moved the atoms by velocity Verlet, with a varying time step. The slab was relaxed in r²SCAN, to forces of 0.09 eV/Å, and starts at rest, with no thermal or zero-point motion. The Xe arrives as a neutral atom with 25 eV far from the surface, and stands for an ion that has been neutralised on its way in. The atoms at the slab's back are on weak springs, with friction and a mass of at least 16 daltons, so that they take up the shock as a deep solid would. Atoms over 6.8 Å to the side of the first contact have a weaker friction, which takes up what would have spread sideways, unless the projectile has touched them or they're off their sites. Spin-polarised states are tried as atoms come loose. They're also tried every 70 steps while a bond is broken. From 537 fs on, up to 32 more trials come every four steps while a recoil of B, C, N, O, S, Se, Mo or W that has been torn from its bonds has no moment, or has come back with a high spin (when a lower one is tried), and up to 20 of them every ten steps while a bond is broken and there's no spin. A torn recoil counts as loose. If a trial's state is lower, and the atom or group that gains the moment is loose, that gets the difference back as motion, having been pulled back by too high a state. Otherwise the difference is lost. Whatever comes clear of the slab is taken out of the cell, and its energy is corrected for the rest of its way by calculating it and the slab apart. The run ends 60 fs after the last atom had 1 eV or was on its way out, or at a limit of time or steps. It goes on for up to 510 fs after the hardest collision while a halogen, or a projectile heavier than He, is driven in and most of the energy is potential, since it may then rebound. This one reached its limit at 597 fs, and was continued while something was on its way out, for up to half as long again. If a bond has changed, an atom other than H is over 2 Å from its place, or the slab has gained or lost an atom, it's then relaxed with its back held, which is a sudden quench.", "surface": "The slab was cut from a glass that the learned potential PET-MAD-S 1.6 quenched from the melt, and that r²SCAN+rVV10 relaxed to zero stress. Its lower part is held, and the cut bonds there are capped with H or OH. That potential chose which silanols to condense, and annealed the top, and r²SCAN+rVV10 then chose among several forms. CH₃ took the place of every silanol's OH, and one Si bears two. This is one patch of 1.5 nm² of one glass, whose sites differ from each other and from other patches'. It has strained small rings, and hollows about 5 Å deep. Its CH₃ are crowded, so taking one off can also release strain. For this impact it was repeated sideways, to 2 times the area. The cell is Si₅₈C₁₂O₁₀₈H₄₈, over 290 Å², and 11.3 Å thick. Here only 38 atoms count as its back, and the rest are free.", "known_errors": "This is one trajectory, and no yield or mean. The first collision changes smoothly with the aim and the energy, but what leaves and what damage stays can change wholly with a shift of a few tenths of an Å, as a real surface's vibrations would bring. The surface is undamaged, where one under a plasma is soon disordered. The electrons stay in their ground state, so an ion's neutralisation energy and any heating of the electrons are left out. Along the part of its path that lies no more than 1 Å outside the slab, Lindhard and Scharff's formula puts the projectile's loss to them at 1.6 eV (7% of its energy), which is only a rough guide for so slow an atom, and ignores the slab's gap, which should lessen it. The usual cells' sizes and frictions were tested with the learned potential NEP89 and a ZBL repulsion, on 780 impacts of Ar at 25 to 75 eV on 13 surfaces, against cells of about 800 to 1,500 atoms, which for the amorphous ones were wider but no deeper. The projectile's fate was the same in 97%, and the energy that it kept differed by a mean 0.4% of the impact's. Where either cell lost an atom off its top, both lost as many in about 70%. The counts of broken bonds differed by 28% of their mean. This sort of impact hasn't been checked against measurements.", "doubts": ["Some of these results are doubtful; see the notes after them."], "depths": "Depths count down from the host's top, which is the highest atom of its own elements in the slab at rest, outside any loose molecule, and are negative above that. Bonds are judged by distance.", "first_atoms_near_the_line_of_flight_in_r²SCAN": [{"atom": "H", "depth_Å": -1.21, "off_the_line_by_Å": 0.98, "bonded_to": "1 C", "its_shortest_bond_Å": 1.09, "Bader_charge_e": 0.07}, {"atom": "H", "depth_Å": -1.36, "off_the_line_by_Å": 1.54, "bonded_to": "1 C", "its_shortest_bond_Å": 1.1, "Bader_charge_e": 0.05}, {"atom": "C", "depth_Å": -1.01, "off_the_line_by_Å": 1.72, "bonded_to": "1 Si and 3 H", "its_shortest_bond_Å": 1.09, "Bader_charge_e": -0.86}, {"atom": "H", "depth_Å": -1.05, "off_the_line_by_Å": 1.84, "bonded_to": "1 C", "its_shortest_bond_Å": 1.1, "Bader_charge_e": 0.07}], "outcome_in_r²SCAN": "The Xe hasn't left by the end, when it's 0.7 Å above the host's top, with 0.9 eV of kinetic energy. Once relaxed it lies 0.5 Å above the host's top, 3.56 Å from the nearest H. Nothing leaves within 896 fs. Once relaxed, atoms of the slab that have moved by over 1 Å: 1 Si, 2 C, 2 O and 15 H (the deepest began 2.0 Å beneath the host's top), of which 8 took a like atom's place (8 with no change of bonds, as when a group turns). The furthest move is 4.67 Å. Bonds between its remaining atoms that are broken: none. New ones: none.", "the_trajectory_in_r²SCAN": {"fs": 896, "steps": 600, "the_projectile's_greatest_depth_Å": 3.01, "its_closest_approaches_Å": {"C": 2.39, "H": 2.04, "O": 2.55, "Si": 2.24}, "greatest_kinetic_energy_of_one_of_the_slab's_atoms_eV": {"O": {"in_the_trajectory": 0.71, "from_a_head-on_collision_of_two_free_atoms": 9.68}, "Si": {"in_the_trajectory": 1.33, "from_a_head-on_collision_of_two_free_atoms": 14.52}, "C": {"in_the_trajectory": 1.68, "from_a_head-on_collision_of_two_free_atoms": 7.68}, "H": {"in_the_trajectory": 0.44, "from_a_head-on_collision_of_two_free_atoms": 0.76}}, "where_the_energy_is_at_the_end_eV": {"the_motion_of_all_that_left": 0.0, "the_motion_of_all_that_stayed": 3.56, "potential_energy": 3.34, "taken_up_by_friction": 20.64, "lost_by_the_total's_error": -2.55}, "some_steps": {"columns": ["fs", "the projectile's depth, Å", "its kinetic energy, eV", "its nearest atom, Å", "the slab's kinetic energy, eV", "the potential energy, eV"], "rows": [[1.3, -4.4, 25.01, "H 3.34", 0.0, -0.01], [11.8, -3.76, 24.79, "H 2.75", 0.01, 0.19], [22.3, -3.13, 23.64, "H 2.33", 0.11, 1.23], [34.3, -2.45, 20.16, "H 2.21", 0.94, 3.86], [46.3, -1.84, 15.64, "H 2.07", 2.88, 6.43], [61.3, -1.18, 11.65, "H 2.10", 5.0, 8.32], [77.5, -0.57, 8.87, "Si 2.26", 5.93, 10.18], [226.7, 2.11, 3.95, "O 3.09", 8.15, 9.97], [437.9, 2.81, 1.23, "O 3.03", 6.06, 8.26], [639.8, 1.21, 0.79, "O 3.14", 4.06, 5.72], [882.4, -0.62, 0.9, "H 2.88", 2.72, 3.41]]}}, "the_hardest_collision": {"about": "The step with the greatest force on the projectile, before anything had left. Its potential energy counts from the slab at rest and the projectile far away, and is a single point in each method on r²SCAN's structures.", "fs": 46.3, "depth_Å": -1.84, "nearest_atom": "H", "distance_Å": 2.07, "r²SCAN_force_eV_per_Å": 9.3, "the_projectile's_kinetic_energy_eV": 15.64, "potential_energy_eV": {"r²SCAN": 6.43, "r²SCAN+rVV10": 6.25, "PBEsol": 5.88, "RPBE": 7.11}, "the_methods'_spread": "1.23 eV, which is 5% of the impact's energy"}, "afterwards": {"about": "The slab was relaxed in r²SCAN to forces of 0.06 eV/Å, which can leave a few tenths of an eV of strain. The lasting energy is that of this slab over the untouched slab's and the free projectile's. The other methods' are single points on r²SCAN's structures.", "lasting_energy_eV (negative is downhill)": {"r²SCAN": 1.62, "r²SCAN+rVV10": 1.4, "PBEsol": 1.55, "RPBE": 1.84}, "methods_on_its_sign": "they agree", "starting_places_with_no_like_atom_within_1_Å": "1 Si, 2 C, 2 O and 7 H", "the_projectile's_place": "-4.28 -1.80 0.49", "the_furthest_moves_of_over_1_Å": ["H from -1.11 0.99 0.05 to 1.33 4.71 -1.39", "H from 1.51 -1.01 -1.13 to 2.47 2.27 -4.20", "H from 2.32 -0.50 0.37 to 3.43 1.07 -3.36", "H from -0.65 2.70 0.18 to 2.77 4.30 -0.45", "H from 3.00 -0.15 -1.23 to 3.92 2.78 -3.38", "C from 2.07 -0.22 -0.66 to 3.07 2.10 -3.30", "C from -0.29 1.67 0.30 to 1.83 3.91 -0.86", "H from -0.04 1.54 1.36 to 1.21 3.64 0.01", "H from -0.31 4.63 -0.72 to -0.55 6.52 1.22", "H from -1.31 -1.29 1.05 to 0.76 -0.46 0.54"]}, "starting_structure": {"about": "36 atoms at and beneath the first contact, relaxed in r²SCAN. All places are in Cartesian Å, with x and y from the aim, and z from the host's top. The line of flight crosses x = y = 0 at z = 3.84.", "cell": [[11.864, 12.041, 0.0], [-12.232, 12.041, 0.0], [0.0, 0.0, 25.3]], "r²SCAN_gap_on_these_k-points_eV": 6.16, "atoms": ["H -0.20 -2.43 1.82", "H 3.97 0.93 1.70", "H -0.04 1.54 1.36", "H 0.41 -0.89 1.21", "H -1.31 -1.29 1.05", "H 3.80 -2.64 1.04", "C -0.29 -1.70 1.01", "C 4.56 0.92 0.78", "H 4.60 -0.10 0.40", "H 2.32 -0.50 0.37", "C -0.29 1.67 0.30", "H -0.65 2.70 0.18", "H -1.11 0.99 0.05", "O 2.33 2.50 -0.42", "Si 3.93 2.18 -0.43", "O -1.22 -3.77 -0.48", "Si -0.07 -2.63 -0.55", "O 1.34 -3.48 -0.61", "C 2.07 -0.22 -0.66", "H -0.31 4.63 -0.72", "Si 1.17 1.38 -0.80", "Si 2.90 -3.80 -0.95", "H 1.51 -1.01 -1.13", "H 3.00 -0.15 -1.23", "O -0.39 -1.75 -1.93", "O 4.30 1.79 -2.02", "O 3.32 -2.68 -2.05", "O 0.65 1.47 -2.36", "O -1.07 3.40 -2.86", "O 0.52 -3.65 -3.40", "Si 0.16 -2.07 -3.43", "Si 0.25 2.59 -3.44", "Si 3.03 -2.14 -3.54", "O 1.61 -1.33 -3.63", "O -0.88 -1.85 -4.65", "O -0.14 1.99 -4.90"]}, "notes_on_the_results": {"doubts": ["The total energy rose by up to 2.55 eV (10% of the impact's energy).", "The run reached its limit of steps at 597 fs, and was stopped at 896, while an atom was still fast or loose or might rebound, so more might yet have happened."]}, "run_times": ["r²SCAN relaxation in VASP, 2 runs (226 atoms): 3,784 to 5,189 s each on 32 vCPUs (AMD EPYC).", "single points of a free atom or molecule in VASP, in several spin states (r²SCAN) (1 atoms): 139 s on 16 vCPUs (AMD EPYC).", "a leg of a r²SCAN trajectory in VASP, 11 runs (227 atoms): 4,744 to 8,337 s each on 32 vCPUs (AMD EPYC, Intel Xeon).", "single points in VASP (r²SCAN, r²SCAN+rVV10, PBEsol, RPBE), 3 runs (226 to 227 atoms): 715 to 1,049 s each on 32 vCPUs (AMD EPYC, Intel Xeon).", "single points of a free atom or molecule in VASP, in several spin states (r²SCAN, r²SCAN+rVV10, PBEsol, RPBE) (1 atoms): 111 s on 16 vCPUs (AMD EPYC).", "r²SCAN relaxation in VASP, after an impact (227 atoms): 5,033 s on 32 vCPUs (Intel Xeon).", "r²SCAN single point in VASP, with Bader's charges by critic2 (226 atoms): 591 s on 32 vCPUs (Intel Xeon)."]}